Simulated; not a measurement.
{"formula": "YP7", "space_group": "P2_1/c", "property": "Seebeck coefficient against doping and temperature", "of": {"carriers": "electrons"}, "method": {"name": "Boltzmann equation at a constant relaxation time, on HSE06's bands with spin–orbit coupling, as our own script fitted them to its levels and r²SCAN's", "program": "The DFT code and BoltzTraP2 26.3.1", "known_error": "In our tests on 16 doped crystals with gaps under 1 eV in r²SCAN, it missed 66 measured coefficients by 20 μV/K in the median, and nine in ten by under 70. Our checks add no k-points between the lines that a note describes, so a value can occasionally be off by several times what they show, above all where many bands cross near an edge, as in a supercell."}, "notes": ["Each mass is that of one parabolic band with as many electrons and the same conductivity or Seebeck coefficient. Those are of the electrons alone, and count the undoped crystal's own among them.", "The values without an axis are for grains of all orientations side by side. In so low a symmetry the axes are the conductivity's principal ones, which are found anew at each doping and temperature.", "While one sign of carrier conducts, the coefficient depends on how the relaxation time changes with energy, and not on its length. The second set of values has scattering in proportion to the density of states, which in doped crystals missed measurements by more, nearly always falling short, and sometimes had the wrong sign.", "The highest power factor is sought among the dopings of 10¹⁷ to 10²¹ per cm³ that give the coefficient the carriers' own sign, and leave the Fermi level within 0.5 eV of the gap.", "Doping only moves the Fermi level in the static crystal's bands, which is crude at 10²¹ per cm³. Phonon drag and polarons are left out, and whether the crystal can be so doped or so heated isn't calculated."], "caution": "Some of these results are doubtful; see the notes after them.", "structure": {"cell": {"a": 6.787, "b": 11.562, "c": 10.046, "beta": 128.75}, "sites": [["Y", "4e", 0.1107, 0.152, 0.2166], ["P", "4e", 0.1653, 0.0131, 0.5052], ["P", "4e", 0.2545, 0.5969, 0.6713], ["P", "4e", 0.2834, 0.72, 0.2503], ["P", "4e", 0.3064, 0.1905, 0.0282], ["P", "4e", 0.3068, 0.0321, 0.9092], ["P", "4e", 0.3066, 0.6619, 0.0494], ["P", "4e", 0.361, 0.1155, 0.738]], "relaxed_in": "r²SCAN", "starting_structure": "a guess, made by putting other elements into another crystal's structure, and relaxing or resizing it with learned potentials"}, "values": {"net_doping_per_cm3": [1e+18, 1e+19, 1e+20, 1e+21], "seebeck_coefficient_microvolt_per_K": {"300 K": [-561, -363, -169, -40], "600 K": [-634, -436, -241, -73], "900 K": [-615, -479, -283, -102]}, "seebeck_coefficient_with_scattering_by_density_of_states_microvolt_per_K": {"300 K": [-544, -346, -149, -21], "600 K": [-605, -406, -209, -48], "900 K": [-602, -445, -248, -72]}, "seebeck_coefficient_by_axis_microvolt_per_K": {"best conducting": {"300 K": [-558, -360, -166, -35], "600 K": [-629, -431, -236, -66], "900 K": [-640, -472, -275, -92]}, "second": {"300 K": [-572, -373, -173, -51], "600 K": [-643, -445, -249, -88], "900 K": [-482, -498, -305, -136]}, "third": {"300 K": [-576, -379, -190, -55], "600 K": [-664, -466, -270, -99], "900 K": [-618, -507, -311, -120]}}, "conductivity_over_relaxation_time_1e18_per_ohm_m_s": {"300 K": [0.034, 0.34, 3.4, 31], "600 K": [0.033, 0.33, 3.3, 29], "900 K": [0.034, 0.31, 3.1, 27]}, "conductivity_over_relaxation_time_by_axis_1e18_per_ohm_m_s": {"best conducting": {"300 K": [0.083, 0.83, 8.2, 68], "600 K": [0.078, 0.78, 7.6, 63], "900 K": [0.076, 0.71, 7.0, 58]}, "second": {"300 K": [0.011, 0.12, 1.2, 13], "600 K": [0.012, 0.12, 1.2, 12], "900 K": [0.014, 0.12, 1.2, 12]}, "third": {"300 K": [0.0086, 0.086, 0.89, 11], "600 K": [0.01, 0.1, 1.0, 12], "900 K": [0.012, 0.11, 1.1, 12]}}, "undoped_seebeck_coefficient_microvolt_per_K": {"600 K": -48, "900 K": -108}, "undoped_seebeck_coefficient_with_scattering_by_density_of_states_microvolt_per_K": {"600 K": -246, "900 K": -259}, "undoped_seebeck_coefficient_by_axis_microvolt_per_K": {"best conducting": {"600 K": -444, "900 K": -382}, "second": {"600 K": 648, "900 K": 382}, "third": {"600 K": null, "900 K": null}}, "undoped_conductivity_over_relaxation_time_1e18_per_ohm_m_s": {"600 K": 0.00021, "900 K": 0.013}, "undoped_conductivity_over_relaxation_time_by_axis_1e18_per_ohm_m_s": {"best conducting": {"600 K": 0.00036, "900 K": 0.023}, "second": {"600 K": 0.00019, "900 K": 0.011}, "third": {"600 K": 6.9e-05, "900 K": 0.0052}}, "undoped_carriers_of_each_sign_per_cm3": {"600 K": 3300000000000000.0, "900 K": 2.4e+17}, "fermi_level_above_the_conduction_band_bottom_eV": {"300 K": [-0.11, -0.05, 0.02, 0.22], "600 K": [-0.27, -0.15, -0.02, 0.21], "900 K": [-0.44, -0.26, -0.08, 0.19]}, "conductivity_mass_in_electron_masses": {"300 K": [0.82, 0.82, 0.82, 0.92], "600 K": [0.85, 0.85, 0.86, 0.97], "900 K": [0.9, 0.9, 0.91, 1.0]}, "seebeck_mass_in_electron_masses": {"300 K": [1.7, 1.7, 1.6, 1.3], "600 K": [1.5, 1.5, 1.5, 1.3], "900 K": [1.4, 1.4, 1.4, 1.2]}, "highest_power_factor_over_relaxation_time_1e10_W_per_m_K2_s": {"300 K": 9.8, "600 K": 23, "900 K": 34}, "doping_at_that_power_factor_per_cm3": {"300 K": 1e+20, "600 K": 3e+20, "900 K": 4e+20}, "seebeck_coefficient_at_that_power_factor_microvolt_per_K": {"300 K": -160, "600 K": -155, "900 K": -164}, "gap_of_these_bands_eV": 1.14}, "ground_state": {"method": "r²SCAN", "program": "dft", "energy_above_hull_meV_per_atom": 49, "magnetic_order": "none"}, "notes_on_the_results": {"notes": ["The bands are r²SCAN's, corrected by a fit to HSE06's own levels at 36 k-points. Near the edges the fit misses a point that is left out of it by about 5 meV, on average.", "The bands have a gap of 1.14 eV, against a gap of 0.77 eV in r²SCAN with spin–orbit coupling.", "Within 0.3 eV of their bottom, the conduction bands have minima at the zone-boundary point k = (0.5, 0, 0) (one valley). Here k is in the reciprocal axes of the conventional cell. Valleys with a barrier of under 15 meV between them count as one. Where two bands cross, the interpolation can make the crossing look like a valley.", "The sums count the calculated bands' states within 1.2 eV of the band edges, with BoltzTraP2's limit on the Fermi function's argument (fd._FD_XMAX) set to 60. For the second set, our script finds the mean squared velocity at each energy in bins of 0.005 meV, on up to eight randomly shifted k-meshes.", "BoltzTraP2 interpolated the bands from 660 k-points that symmetry leaves distinct, and misses further points near the edges by about 2 meV. The crystal's lattice planes lie up to 11.6 Å apart, so each k-point near a band edge was put on a line of 12 across the zone, at right angles to those planes. As a check, the sums were repeated with lines of half as many, and with a Fourier series that is smoother from one line to the next, each time with other random shifts. That changes the given tables of Seebeck coefficients and conductivities by 3% or less, with a coefficient's size taken as at least 86 μV/K and at most 500. Any that it changes by over 5%, or doesn't give, is null, as is an axis's coefficient wherever its conductivity is. So is any mass or power factor that rests on one, or itself changes by over 10%, or whose best doping isn't settled.", "The undoped crystal's own electrons and holes change the coefficient by 10 μV/K or more up to 10¹⁸ per cm³ at 900 K, and the second set's often at heavier doping and lower temperature too. Those values hang on the gap, and on giving electrons and holes the same relaxation time.", "The undoped values hang on the gap, and the coefficient above all on the assumption that electrons and holes have the same relaxation time. At 600 K they hold only for a perfect crystal, since a real one's defects can outnumber so few carriers. At 300 K so few carriers cross the gap that they aren't given.", "The remaining notes are on the crystal's structure and ground state.", "At its size, the gap in r²SCAN is typically 20 to 40% too narrow, by our tests, and can be under half the real one."]}, "run_times": {"this_property": ["r²SCAN+SOC single point with band energies, 10 runs (32 atoms, 36 k-points): from 25 s (bands at 6 k-points) to 7.6 min (bands at 59 k-points) on 16 vCPUs, summing to 24 min.", "Gaussian-process model of a hybrid's correction to the bands, 3 runs: 3 to 4 s each on 4 vCPUs (Intel Xeon), summing to 10 s.", "HSE06+SOC single point with band energies, 4 runs (32 atoms, 8 k-points, light settings): from 2.7 min to 5.3 min (both of those: bands at 6 k-points) on 32 vCPUs (Intel Xeon), summing to 15 min.", "r²SCAN+SOC single point with band energies, 4 runs (32 atoms, 36 k-points): from 96 s to 1.9 min (both of those: bands at 64 k-points) on 16 vCPUs (Intel Xeon), summing to 6.8 min.", "BoltzTraP2, band interpolation and Boltzmann transport, 3 runs (32 atoms, 16 bands): from 8 s (660 irreducible k-points) to 10 s (526 irreducible k-points) on 4 vCPUs (AMD EPYC), summing to 28 s.", "BoltzTraP2, band interpolation and search for valleys (32 atoms, 16 bands, 412 irreducible k-points): 3 s on 4 vCPUs (AMD EPYC).", "Together these used 16 vCPU-hours."]}}